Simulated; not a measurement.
{"formula": "SrBiCuS3", "space_group": "Pnma", "property": "band gap", "method": {"name": "HSE06, without phonons or spin–orbit coupling, but for the values that name the coupling", "program": "dft", "known_error": "In our tests on 56 compounds of Tl, Pb or Bi, HSE06 without spin–orbit coupling missed the measured gap by 0.5 eV on average, and was usually too wide."}, "notes": ["The change that spin–orbit coupling makes to the gap is from HSE06 made self-consistent with it.", "In our tests on 16 gaps under 4 eV, HSE06 with the coupling was 0.2 eV narrower than measured on average, and it can be 1 eV narrower in an ionic crystal."], "values": {"band_gap_eV": 1.95, "gap_type": "direct", "valence_top_at": "Γ", "conduction_bottom_at": "Γ", "least_direct_gap_eV": 1.95, "band_gap_with_spin_orbit_eV": 1.39, "least_direct_gap_with_spin_orbit_eV": 1.39}, "structure": {"cell": {"a": 11.722, "b": 4.022, "c": 11.429}, "sites": [["Sr", "4c", 0.1771, 0.25, 0.0048], ["Bi", "4c", 0.4824, 0.25, 0.8135], ["Cu", "4c", 0.2676, 0.25, 0.2831], ["S", "4c", 0.1261, 0.25, 0.443], ["S", "4c", 0.2869, 0.25, 0.6989], ["S", "4c", 0.4515, 0.25, 0.354]], "relaxed_in": "r²SCAN", "starting_structure": "a guess, made by putting other elements into another crystal's structure, and relaxing or resizing it with learned potentials"}, "ground_state": {"method": "r²SCAN", "program": "dft", "energy_above_hull_meV_per_atom": 0, "band_gap_eV": 1.29, "band_gap_with_spin_orbit_eV": 0.76, "magnetic_order": "none"}, "run_times": {"this_property": ["HSE06 single point with band energies (24 atoms, 32 k-points, bands at 1 k-point): 46 s on 32 vCPUs (AMD EPYC).", "HSE06 single point (24 atoms, 6 k-points): 16 s on 16 vCPUs (AMD EPYC).", "HSE06+SOC single point (24 atoms, 6 k-points): 1.7 min on 16 vCPUs (AMD EPYC).", "Together these used 56 vCPU-minutes."]}}